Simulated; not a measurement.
{"series": "Wet etching by OH⁻, with 2 further water molecules: Si(SiH₃)–SiH₃, with H or OH on the centre", "what_changes": "the number of OH groups on the centre", "about": "These values are gathered from the members' own records, and the series may have further members that aren't given here. A pair of members is compared in the methods that have both. The methods disagree on it if two put it in opposite orders, each by more than any stated margin, and it's otherwise too close to tell if one is within that margin. Signs are counted likewise. A percentage is null where the mean size is within the margin. Agreement between methods doesn't show that they're right.", "quantities": [{"quantity": "the free-energy barrier at 25 °C, in kJ/mol, as the largest rise from the separate reactants, their complex or an intermediate", "methods_and_checks": ["Each cluster is a free molecule, whose name gives the bond that breaks after a dash, or as atoms 1 and 2 of its SMILES, and one step's rate isn't a film's etch rate. The functionals' values are def2-TZVPD single points by PySCF 2.15.1, in SMD water unless another continuum is named, on B3LYP-D4's structures, which a learned potential proposed, and with B3LYP-D4's vibrations. Any CCSD(T) is Psi4 1.11's DLPNO, with MP2's correction to the basis limit and ωB97M-V's solvation. The separate reactants are the cluster alone, and the etchant with its waters, each at 1 mol/L but for water, which is pure. Every method's barrier is along the path whose top is the lowest found by ωB97M-V, though it may start from a minimum beside that path, and every method's highest free energy is on that same path, which needn't be the lowest by the other methods. These calculations missed their check against measurements. ωB97M-V's barriers are 13 kJ/mol (17%) off on average for molecules in water, and order 49 of 53 clearly different pairs rightly, but its differences are about as far off as the measured ones are large. Against films' etch rates it's 27 kJ/mol (30%) off for Si, Ge and their compounds, and 44 (54%) too low for metals' oxides. It orders only 24 of 35 clear pairs of films rightly, and wrongly makes nitride faster than silica in dilute HF, and Ge slower than Si in H₂O₂.", "Water's own path also runs in such a bath, so a barrier above water's doesn't mean that this etchant slows the step."], "members": [{"member": "SiH₂(SiH₃)–SiH₃", "note": "Associative.", "ωB97M-V": 38.4, "PBE0-D3(BJ)": 42.7, "r²SCAN-D4": 41.1, "LC-ωPBE-D3(BJ)": 54.4, "CCSD(T)": 43.8, "ωB97M-V in C-PCM": 37.8}, {"member": "Si(SiH₃)(OH)₂–SiH₃", "note": "Associative.", "ωB97M-V": 44.1, "PBE0-D3(BJ)": 51.5, "r²SCAN-D4": 49.4, "LC-ωPBE-D3(BJ)": 45.8, "CCSD(T)": 52.6, "ωB97M-V in C-PCM": 44.3}], "agreement": {"margin": 4.0, "all methods": {"on_each_member's_sign": {"agree": 2, "disagree": 0}, "on_each_pair's_order": {"agree": 0, "disagree": 1}}, "PBE0-D3(BJ) against ωB97M-V": {"on_each_member's_sign": {"agree": 2, "disagree": 0}, "on_each_pair's_order": {"agree": 1, "disagree": 0}, "mean_difference": 5.85, "mean_absolute_difference_as_percent_of_the_mean_size": 14.2, "mean_absolute_difference_in_changes_between_members_as_percent_of_their_mean_size": 54.4}, "r²SCAN-D4 against ωB97M-V": {"on_each_member's_sign": {"agree": 2, "disagree": 0}, "on_each_pair's_order": {"agree": 1, "disagree": 0}, "mean_difference": 4.0, "mean_absolute_difference_as_percent_of_the_mean_size": 9.7, "mean_absolute_difference_in_changes_between_members_as_percent_of_their_mean_size": 45.6}, "LC-ωPBE-D3(BJ) against ωB97M-V": {"on_each_member's_sign": {"agree": 2, "disagree": 0}, "on_each_pair's_order": {"agree": 0, "disagree": 1}, "mean_difference": 8.85, "mean_absolute_difference_as_percent_of_the_mean_size": 21.5, "mean_absolute_difference_in_changes_between_members_as_percent_of_their_mean_size": 250.9}, "CCSD(T) against ωB97M-V": {"on_each_member's_sign": {"agree": 2, "disagree": 0}, "on_each_pair's_order": {"agree": 1, "disagree": 0}, "mean_difference": 6.95, "mean_absolute_difference_as_percent_of_the_mean_size": 16.8, "mean_absolute_difference_in_changes_between_members_as_percent_of_their_mean_size": 54.4}, "ωB97M-V in C-PCM against ωB97M-V": {"on_each_member's_sign": {"agree": 2, "disagree": 0}, "on_each_pair's_order": {"agree": 1, "disagree": 0}, "mean_difference": -0.2, "mean_absolute_difference_as_percent_of_the_mean_size": 1.0, "mean_absolute_difference_in_changes_between_members_as_percent_of_their_mean_size": 14.0}}}, {"quantity": "the path's highest free energy above the separate reactants at 25 °C, in kJ/mol", "methods_and_checks": ["Each cluster is a free molecule, whose name gives the bond that breaks after a dash, or as atoms 1 and 2 of its SMILES, and one step's rate isn't a film's etch rate. The functionals' values are def2-TZVPD single points by PySCF 2.15.1, in SMD water unless another continuum is named, on B3LYP-D4's structures, which a learned potential proposed, and with B3LYP-D4's vibrations. Any CCSD(T) is Psi4 1.11's DLPNO, with MP2's correction to the basis limit and ωB97M-V's solvation. The separate reactants are the cluster alone, and the etchant with its waters, each at 1 mol/L but for water, which is pure. Every method's barrier is along the path whose top is the lowest found by ωB97M-V, though it may start from a minimum beside that path, and every method's highest free energy is on that same path, which needn't be the lowest by the other methods. These calculations missed their check against measurements. ωB97M-V's barriers are 13 kJ/mol (17%) off on average for molecules in water, and order 49 of 53 clearly different pairs rightly, but its differences are about as far off as the measured ones are large. Against films' etch rates it's 27 kJ/mol (30%) off for Si, Ge and their compounds, and 44 (54%) too low for metals' oxides. It orders only 24 of 35 clear pairs of films rightly, and wrongly makes nitride faster than silica in dilute HF, and Ge slower than Si in H₂O₂.", "Water's own path also runs in such a bath, so a barrier above water's doesn't mean that this etchant slows the step."], "members": [{"member": "SiH₂(SiH₃)–SiH₃", "ωB97M-V": 38.4, "PBE0-D3(BJ)": 42.7, "r²SCAN-D4": 41.1, "LC-ωPBE-D3(BJ)": 54.4, "CCSD(T)": 43.8, "ωB97M-V in C-PCM": 37.8}, {"member": "Si(SiH₃)(OH)₂–SiH₃", "ωB97M-V": 20.1, "PBE0-D3(BJ)": 24.6, "r²SCAN-D4": 18.6, "LC-ωPBE-D3(BJ)": 26.4, "CCSD(T)": 26.5, "ωB97M-V in C-PCM": 11.3}], "agreement": {"margin": 4.0, "all methods": {"on_each_member's_sign": {"agree": 2, "disagree": 0}, "on_each_pair's_order": {"agree": 1, "disagree": 0}}, "PBE0-D3(BJ) against ωB97M-V": {"on_each_member's_sign": {"agree": 2, "disagree": 0}, "on_each_pair's_order": {"agree": 1, "disagree": 0}, "mean_difference": 4.4, "mean_absolute_difference_as_percent_of_the_mean_size": 15.0, "mean_absolute_difference_in_changes_between_members_as_percent_of_their_mean_size": 1.1}, "r²SCAN-D4 against ωB97M-V": {"on_each_member's_sign": {"agree": 2, "disagree": 0}, "on_each_pair's_order": {"agree": 1, "disagree": 0}, "mean_difference": 0.6, "mean_absolute_difference_as_percent_of_the_mean_size": 7.2, "mean_absolute_difference_in_changes_between_members_as_percent_of_their_mean_size": 23.0}, "LC-ωPBE-D3(BJ) against ωB97M-V": {"on_each_member's_sign": {"agree": 2, "disagree": 0}, "on_each_pair's_order": {"agree": 1, "disagree": 0}, "mean_difference": 11.1, "mean_absolute_difference_as_percent_of_the_mean_size": 38.1, "mean_absolute_difference_in_changes_between_members_as_percent_of_their_mean_size": 53.0}, "CCSD(T) against ωB97M-V": {"on_each_member's_sign": {"agree": 2, "disagree": 0}, "on_each_pair's_order": {"agree": 1, "disagree": 0}, "mean_difference": 5.9, "mean_absolute_difference_as_percent_of_the_mean_size": 20.2, "mean_absolute_difference_in_changes_between_members_as_percent_of_their_mean_size": 5.5}, "ωB97M-V in C-PCM against ωB97M-V": {"on_each_member's_sign": {"agree": 2, "disagree": 0}, "on_each_pair's_order": {"agree": 1, "disagree": 0}, "mean_difference": -4.7, "mean_absolute_difference_as_percent_of_the_mean_size": 16.1, "mean_absolute_difference_in_changes_between_members_as_percent_of_their_mean_size": 44.8}}}]}